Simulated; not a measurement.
{"material": "Im-3m W(100) on P4₃2₁2 Y₂Ge₂O₇(001)", "family": "metals on semiconductors and insulators", "design": {"substrate": "Y2Ge2O7", "film": "W", "fit": 1}, "method": "One abrupt interface between two stoichiometric slabs in vacuum, at 0 K, with the film strained to the substrate. Indices are on the axes of each space group's standard setting. Each crystal was relaxed beforehand in r²SCAN+rVV10 in VASP. The learned potential PET-MAD ranked its faces and endings, and with D3 chose the arrangement, and but for magnetic metals and some other magnets set the film's thinning and inner displacements and each slab's far face, which DFT holds as they are. r²SCAN+rVV10 in our DFT code (PAW, 480 eV, dipole correction) relaxed up to 6 Å on each side of the interface, and the same atoms of each slab alone, for up to three pairs of endings. The values are those of the pair with the highest work of separation less the cost of its two cuts, which is the potential's less what the bare slabs gain in DFT. That pair's bare substrate is then looked up in a table, made once beforehand, of the slabs that this library's calculations relaxed for the same cut of that face. The lowest in the same cell and on the same k-mesh is taken, unless one on another mesh, or in a smaller cell that tiles this one, is clearly lower. Any with more paired anions is passed over. The table's slab is run as it stands, in this cell and on this k-mesh, and here it's 0.30 J/m² lower than the search's own. So the work of separation, the substrate's bare levels and the dipole are that slab's. The bare film is the search's own, and may not be its lowest. The field that carries the joined cell's band edges to the interface is still fitted with the search's own slab. Band edges are those of the unstrained bulk crystals in HSE06, plus any spin–orbit shift, lined up by the atoms' potentials in each slab's middle, and followed to the interface along any field there. The spin–orbit shifts of Y₂Ge₂O₇ are from r²SCAN in VASP.", "check_against_measurements": {"summary": "The barriers were compared with published measurements on 249 pairs, whatever face was measured and with a pair's two barriers related by its measured gap, and were 0.45 eV off for electrons and 0.53 for holes (root mean square), with the largest misses on wide gaps. Their differences between two substrates under one metal beat predicting none, though for electrons only narrowly without the gaps of over 5 eV, but those between two metals on one substrate didn't: they were 0.44 eV off against 0.38, though 70% of those measured at 0.2 eV or more had the right sign. The works were compared with those of 62 pairs, mostly from liquid drops on ceramics or glass and then raised by 28% (the median by which the solid metals' calculated surface energies exceed their liquids' measured surface tensions), and were 0.76 J/m² too high on average, most of all on nitrides, SiC and diamond, and their differences were worse than predicting none (1.04 against 0.54 J/m²). The dipole is unchecked. Where two metals' barriers were calculated to differ by 0.65 eV or more, the measured difference was typically a third of that, so a ranking of metals is the calculation's, and may not hold in real contacts. The 25 electron barriers that were calculated at 0.6 eV or less, with 1.5 eV or more for holes, were 0.5 eV too low on average. About a fifth of the library was added after this comparison: most of its magnets, ordered alloys and semimetals, every crystal of over 24 atoms, and those with Pr, Nd or a noble gas. Eleven electron barriers with those metals, seven of them Cr's, were then 0.77 eV off, or 0.43 without Cr on BN, which was 2.2 eV too low. Three more were stopped unfinished.", "properties": {"electron barrier": {"bar": "missed, with an error in a change of substrate of 0.63 eV, against a bar of 0.40 and 1.31 for predicting no change", "least_change_taken_as_resolved": "0.65 eV"}, "hole barrier": {"bar": "missed, with an error in a change of substrate of 0.80 eV, against a bar of 0.40 and 1.71 for predicting no change", "least_change_taken_as_resolved": "0.8 eV"}}, "failed": {"a barrier's change between two metals on one substrate": "an error of 0.44 eV, against a bar of 0.40 and 0.38 for predicting no change", "work of separation": "an error in a change of 1.04 J/m², against a bar of 0.45 and 0.54 for predicting no change"}}, "known_limit": "Against measurements of liquid metals on crystals with a gap, this method's works of separation did worse than predicting no change. They are those of ideal, clean faces, and can be many times the measured ones, above all on diamond, SiC and nitrides.", "warnings": ["Only those faces of Y₂Ge₂O₇ that have small cells were tried, so it may have one of lower energy.", "Nothing tests how far the two crystals would react in time, or whether this interface could be grown. Other faces, endings or oxygen contents can give very different values."], "caution": "Some of these results are doubtful; see the notes after them.", "substrate": {"formula": "Y2Ge2O7", "space_group": "P4_32_12", "lattice_lengths_A": [6.799, 6.799, 12.379], "face": "(001)", "cells_in_the_ending": 1, "outer_planes_before_relaxing": "O, O at 0.3 Å, YGeO at 0.9 Å, O at 2.5 Å (the cut goes through a plane of Y₂Ge₂O₂, and leaves it partly filled, with YGeO)", "on_the_relaxed_bare_face": "each element's outermost atom lies at a depth of 0.0 Å for O, 0.9 Å for Ge and 1.0 Å for Y", "hse06_gap_eV": 5.83, "r2scan_rvv10_gap_without_spin_orbit_coupling_eV": 4.65, "spin_orbit_coupling_included": true, "bare_ionisation_energy_eV": 8.81, "bare_electron_affinity_eV": 2.98}, "film": {"formula": "W", "space_group": "Im-3m", "lattice_lengths_A": [3.159, 3.159, 3.159], "face": "(100)", "cells_in_the_ending": 1, "outer_planes_before_relaxing": "W, W at 1.6 Å", "note": "The lattice lengths are the unstrained crystal's, and the bare levels the strained film's.", "bare_work_function_eV": 4.67}, "fit": "5 cells of W(100) on 1 of Y₂Ge₂O₇(001), with [012] along [100], in 46.2 Å² and 106 atoms; the film is strained by −3.7% and −3.7% in the plane and +3.0% along its normal", "values": {"electron_barrier_eV": null, "hole_barrier_eV": null, "work_of_separation_J_per_m2": null, "shortest_distance_across_A": 1.83, "interface_dipole_eV": null}, "standard_errors": {}, "definitions": {"electron_barrier_eV": "The substrate's conduction edge less the Fermi level.", "hole_barrier_eV": "The Fermi level less the substrate's valence edge.", "work_of_separation_J_per_m2": "The energy to part the interface into two relaxed slabs, with the film still strained.", "shortest_distance_across_A": "The shortest distance between an atom of the substrate and one of the film.", "interface_dipole_eV": "How far joining raises the film's levels against the substrate's, from where a common vacuum level puts them."}, "search": ["Y₂Ge₂O₇ ends, before relaxing and in one cell of its face, in O, O at 0.3 Å, YGeO at 0.9 Å, O at 2.5 Å (the cut goes through a plane of Y₂Ge₂O₂, and leaves it partly filled, with YGeO)"], "other_endings": [], "bonding": "shortest distance across 1.83 Å (W–O, the film's atom first); contacts within 1.17 times their covalent radii and 0.7 Å of both atoms' shortest: W–O 10.8 per nm² at 1.83–2.04 Å, W–Ge 10.8 per nm² at 2.53–2.97 Å", "structure": {"cell_A": [[6.799, 0.0, 0.0], [0.0, 6.799, 0.0], [0.0, 0.0, 46.08]], "symbols": "O O Y Ge O O O O Y Ge O O Ge Y O O O O O Y Ge O O Ge Y O O O O O Y Ge O O Ge Y O O O O O Y Ge O O Ge Y O O O O O Y Ge O O Ge Y O O O O Ge Y O O W W W W W W W W W W W W W W W W W W W W W W W W W W W W W W W W W W W W W W W W", "substrate_atoms": 66, "positions_from_the_learned_potential_A": [[3.52, 1.6, 7.15], [4.93, 4.33, 6.71], [4.16, 6.21, 7.42], [3.96, 3.22, 7.68], [2.84, 4.62, 8.2], [4.88, 2.67, 9.16], [4.72, 6.17, 9.49], [0.41, 4.55, 10.18], [2.5, 5.67, 10.38], [6.14, 5.89, 10.49], [0.57, 0.33, 10.27], [2.88, 3.58, 10.87], [4.1, 2.35, 10.71], [0.83, 2.49, 10.76], [2.96, 1.06, 11.16], [5.57, 2.26, 11.64], [5.39, 5.6, 12.07], [2.38, 5.55, 12.67], [1.1, 2.97, 12.99], [2.4, 0.85, 13.53], [2.36, 4.08, 13.59], [3.61, 2.87, 13.64], [0.21, 0.53, 13.67], [5.76, 6.12, 13.73], [5.8, 2.55, 13.79], [4.5, 0.43, 14.33], [5.83, 4.65, 14.66], [2.06, 4.74, 15.21], [2.15, 0.97, 15.76], [6.37, 2.3, 16.09], [4.24, 1.0, 16.62], [0.68, 1.04, 16.69], [6.27, 6.59, 16.74], [3.93, 3.19, 16.77], [2.72, 4.44, 16.82], [5.95, 4.4, 16.88], [3.83, 5.7, 17.42], [1.25, 4.37, 17.75], [1.34, 1.34, 18.3], [4.37, 1.25, 18.85], [5.7, 3.83, 19.18], [4.4, 5.95, 19.72], [4.44, 2.72, 19.78], [3.19, 3.93, 19.83], [6.59, 6.27, 19.86], [1.04, 0.68, 19.92], [1.0, 4.24, 19.98], [2.29, 6.36, 20.58], [0.99, 2.12, 20.92], [4.79, 2.12, 21.39], [4.67, 5.74, 21.9], [0.43, 4.45, 22.39], [2.58, 5.81, 22.78], [6.09, 5.72, 22.93], [0.56, 0.15, 23.01], [2.85, 3.61, 23.1], [4.09, 2.4, 22.97], [0.86, 2.32, 23.13], [3.12, 1.03, 23.55], [5.52, 2.33, 23.99], [5.28, 5.74, 24.48], [6.23, 1.89, 26.66], [6.22, 5.29, 26.74], [4.64, 0.83, 25.52], [2.88, 5.47, 26.65], [2.92, 1.97, 26.3], [6.26, 5.31, 39.37], [1.5, 4.63, 37.86], [6.25, 5.31, 36.2], [1.49, 4.63, 34.59], [6.25, 5.31, 32.96], [1.49, 4.64, 31.34], [6.27, 5.31, 29.72], [0.02, 0.61, 28.07], [0.82, 2.59, 39.37], [2.86, 1.91, 37.86], [0.81, 2.59, 36.2], [2.85, 1.91, 34.59], [0.81, 2.59, 32.96], [2.85, 1.91, 31.38], [0.83, 2.63, 29.7], [1.6, 4.84, 27.95], [3.54, 3.95, 39.37], [5.58, 3.27, 37.86], [3.53, 3.95, 36.2], [5.57, 3.27, 34.59], [3.53, 3.95, 32.96], [5.58, 3.27, 31.33], [3.56, 3.93, 29.7], [4.15, 5.88, 28.12], [4.9, 1.23, 39.37], [0.14, 0.55, 37.86], [4.89, 1.23, 36.2], [0.13, 0.55, 34.59], [4.89, 1.23, 32.96], [0.13, 0.55, 31.34], [4.87, 1.2, 29.71], [5.71, 3.21, 28.08], [2.18, 6.67, 39.37], [4.22, 5.99, 37.86], [2.17, 6.67, 36.2], [4.21, 5.99, 34.59], [2.17, 6.67, 32.96], [4.21, 5.98, 31.34], [2.14, 6.69, 29.72], [2.83, 1.92, 28.12]], "relaxed_positions_A": [[3.52, 1.6, 7.15], [4.93, 4.33, 6.71], [4.16, 6.21, 7.42], [3.96, 3.22, 7.68], [2.84, 4.62, 8.2], [4.88, 2.67, 9.16], [4.72, 6.17, 9.49], [0.41, 4.55, 10.18], [2.5, 5.67, 10.38], [6.14, 5.89, 10.49], [0.57, 0.33, 10.27], [2.88, 3.58, 10.87], [4.1, 2.35, 10.71], [0.83, 2.49, 10.76], [2.96, 1.06, 11.16], [5.57, 2.26, 11.64], [5.39, 5.6, 12.07], [2.38, 5.55, 12.67], [1.1, 2.97, 12.99], [2.4, 0.85, 13.53], [2.36, 4.08, 13.59], [3.61, 2.87, 13.64], [0.21, 0.53, 13.67], [5.76, 6.12, 13.73], [5.8, 2.55, 13.79], [4.5, 0.43, 14.33], [5.83, 4.65, 14.66], [2.06, 4.74, 15.21], [2.15, 0.97, 15.76], [6.37, 2.3, 16.09], [4.24, 1.0, 16.62], [0.68, 1.04, 16.69], [6.27, 6.59, 16.74], [3.93, 3.19, 16.77], [2.72, 4.44, 16.82], [5.95, 4.4, 16.88], [3.83, 5.7, 17.42], [1.25, 4.37, 17.75], [1.34, 1.34, 18.3], [4.37, 1.25, 18.85], [5.7, 3.83, 19.18], [4.4, 5.95, 19.72], [4.44, 2.72, 19.78], [3.19, 3.93, 19.83], [6.59, 6.27, 19.86], [1.04, 0.68, 19.92], [1.0, 4.24, 19.98], [2.29, 6.36, 20.55], [0.99, 2.12, 20.9], [4.78, 2.11, 21.38], [4.67, 5.71, 21.84], [0.39, 4.43, 22.37], [2.62, 5.82, 22.82], [6.07, 5.72, 22.91], [0.55, 0.14, 23.0], [2.84, 3.63, 23.07], [4.09, 2.42, 22.97], [0.86, 2.31, 23.15], [3.08, 1.07, 23.51], [5.51, 2.34, 23.98], [5.13, 5.77, 24.37], [6.3, 1.82, 26.61], [6.25, 5.22, 26.7], [4.63, 0.81, 25.52], [2.96, 5.54, 26.52], [2.9, 1.97, 26.22], [6.29, 5.3, 39.34], [1.53, 4.62, 37.83], [6.28, 5.3, 36.17], [1.52, 4.62, 34.56], [6.29, 5.3, 32.93], [1.53, 4.64, 31.3], [6.31, 5.29, 29.67], [0.13, 0.53, 28.03], [0.85, 2.58, 39.34], [2.89, 1.9, 37.83], [0.84, 2.58, 36.17], [2.88, 1.9, 34.56], [0.84, 2.59, 32.93], [2.88, 1.9, 31.33], [0.84, 2.61, 29.69], [1.72, 4.86, 27.82], [3.57, 3.94, 39.34], [5.61, 3.26, 37.83], [3.56, 3.94, 36.17], [5.6, 3.26, 34.56], [3.57, 3.95, 32.92], [5.61, 3.26, 31.31], [3.59, 3.93, 29.68], [4.2, 5.87, 28.1], [4.93, 1.22, 39.34], [0.17, 0.54, 37.83], [4.92, 1.22, 36.17], [0.16, 0.54, 34.56], [4.92, 1.22, 32.92], [0.15, 0.54, 31.3], [4.9, 1.21, 29.66], [5.74, 3.13, 28.03], [2.21, 6.66, 39.34], [4.25, 5.98, 37.83], [2.2, 6.66, 36.17], [4.24, 5.98, 34.56], [2.2, 6.66, 32.93], [4.25, 5.97, 31.3], [2.2, 6.69, 29.68], [2.8, 1.99, 28.05]], "largest_force_eV_per_A": 0.047}, "notes_on_the_results": {"warnings": ["Y₂Ge₂O₇'s bare levels, and so the dipole, are those of its partly filled plane, and may be far from a real surface's. So may the line-up, where the crystals hardly bond.", "The joined cell has rearranged, moving an atom of O in Y₂Ge₂O₇ by 4.1 Å, and another search could end elsewhere.", "The crystals have begun to react or mix, and the values include that. These atoms have lost at least half of their shortest bonds to their own crystal, and are bonded to the other: 3 O of Y₂Ge₂O₇ (from Ge to W) and 1 Ge of Y₂Ge₂O₇ (from O to W).", "Alone, the slab of Y₂Ge₂O₇ has rearranged, moving an atom of O by 2.5 Å. Its bare levels are that slab's, and the work is measured against it.", "The method joins the film to the table's slab again only where under 0.5 J/m² of work is left, so this joined cell is the search's own, and may not be the lowest. A lower one would have a higher work, and could have another line-up and dipole.", "The comparison with measurements had each search's own bare slabs and joined cell, so it doesn't test a work that is found this way."], "why_null": "Values of electron_barrier_eV, hole_barrier_eV, work_of_separation_J_per_m2 and interface_dipole_eV that aren't known to be sound are left out."}, "run_times": ["structure search with the learned potential PET-MAD and D3 (106 atoms): 349 s on 16 vCPUs (AMD EPYC).", "r²SCAN+rVV10 potentials and edges of a bulk crystal in our DFT code (44 atoms): 14 s on 16 vCPUs (AMD EPYC).", "HSE06 band edges of a bulk crystal in our DFT code (44 atoms): 17 s on 60 vCPUs (AMD EPYC).", "r²SCAN+rVV10 relaxation of a slab in our DFT code, 3 runs (40 to 106 atoms): 73 to 535 s each on 16 vCPUs (AMD EPYC).", "r²SCAN+rVV10 single point of a slab in our DFT code, 3 runs (40 to 106 atoms): 58 to 265 s each on 16 vCPUs (AMD EPYC).", "r²SCAN+rVV10 single point of the table's slab in our DFT code (66 atoms): 147 s on 16 vCPUs (Intel Xeon).", "HSE06 band edges of Y₂Ge₂O₇, at listed points and over the zone, in our DFT code (44 atoms): 32 s on 16 vCPUs (AMD EPYC)."]}